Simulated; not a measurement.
{"title": "A metal's adatom takes a ligand from the terrace and desorbs (the metal and its face: Ag on Ag(111); the element that it takes: F; the atoms of that element that it already has: 1; its other ligands, which are O atoms: 0; the atoms of that element on the cell's terrace: 9)", "sort": "a metal's adatom takes a ligand from the terrace and desorbs", "series": [{"series": "A metal's adatom takes a ligand from the terrace and desorbs (the element that it takes: F; the atoms of that element that it already has: 1; its other ligands, which are O atoms: 0; the atoms of that element on the cell's terrace: 9)", "what_changes": "the metal and its face", "here": "Ag on Ag(111)"}, {"series": "A metal's adatom takes a ligand from the terrace and desorbs (the metal and its face: Ag on Ag(111); the element that it takes: F; the atoms of that element that it already has: 1; its other ligands, which are O atoms: 0)", "what_changes": "the atoms of that element on the cell's terrace", "here": 9}], "method": "The structures were to be converged with r²SCAN+rVV10 on a slab, in the DFT code, after any search for them with a learned potential.", "no_result": "The step wasn't searched, since in a learned potential none of 192 starts relaxed to such a site. DFT didn't test that.", "run_times": ["search for an adatom's site with the learned potential PET-MAD and D3(BJ), 2 runs (75 atoms): 629 to 635 s each on 16 vCPUs (AMD EPYC)."]}